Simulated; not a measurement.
{"series": "F at the Σ5 (310)[001] symmetric tilt boundary of bcc metals", "what_changes": "the host", "about": "These values are gathered from the members' own records, and the series may have further members that aren't given here. A pair of members is compared in the methods that have both. The methods disagree on it if two put it in opposite orders, each by more than any stated margin, and it's otherwise too close to tell if one is within that margin. Signs are counted likewise. A percentage is null where the mean size is within the margin. Agreement between methods doesn't show that they're right.", "quantities": [{"quantity": "segregation energy, in eV: the guest's lowest form at the boundary less its lowest in the bulk, so negative where it's bound", "methods_and_checks": ["r²SCAN relaxations, from a learned potential's search, with the other methods as single points on those structures, scaled to their own lattices. They're at 0 K, with one guest in a small periodic cell. In our tests on 14 cases in metals, twice the area moved the lowest segregation energy by 0.04 eV on average (6% of the mean size, and at most 0.20 eV), and the change in the work of separation by 0.05 eV on average (5% of the mean size, and at most 0.39 eV). Harder searches on other potentials found a form over 0.05 eV lower, in the bulk or at the boundary, in none of 40 random cases, and on the faces in 1 of 40. This sort missed its lab check, of segregation energies in metals. Differences between guests' enthalpies in one metal were off by 0.43 eV, or 139% of their measured size. The median of three of our higher-energy boundaries stood for a polycrystal. Ours is the lowest site's energy at 0 K, while a measurement is made hot, and averages over many sites."], "members": [{"member": "Mo", "r²SCAN": -2.37, "PBEsol": -2.3, "RPBE": -2.11}, {"member": "Ta", "r²SCAN": -1.05, "PBEsol": -1.17, "RPBE": -1.13}, {"member": "W", "r²SCAN": -2.91, "PBEsol": -2.78, "RPBE": -2.57}], "agreement": {"margin": 0.05, "all methods": {"on_each_member's_sign": {"agree": 3, "disagree": 0}, "on_each_pair's_order": {"agree": 3, "disagree": 0}}, "PBEsol against r²SCAN": {"on_each_member's_sign": {"agree": 3, "disagree": 0}, "on_each_pair's_order": {"agree": 3, "disagree": 0}, "mean_difference": 0.0267, "mean_absolute_difference_as_percent_of_the_mean_size": 5.1, "mean_absolute_difference_in_changes_between_members_as_percent_of_their_mean_size": 13.4}, "RPBE against r²SCAN": {"on_each_member's_sign": {"agree": 3, "disagree": 0}, "on_each_pair's_order": {"agree": 3, "disagree": 0}, "mean_difference": 0.173, "mean_absolute_difference_as_percent_of_the_mean_size": 10.7, "mean_absolute_difference_in_changes_between_members_as_percent_of_their_mean_size": 22.6}}}, {"quantity": "change in the ideal work of separation, in eV for each guest, when the boundary is parted into two free faces, with the guest in its lowest form on or just under either face", "methods_and_checks": ["r²SCAN relaxations, from a learned potential's search, with the other methods as single points on those structures, scaled to their own lattices. They're at 0 K, with one guest in a small periodic cell. In our tests on 14 cases in metals, twice the area moved the lowest segregation energy by 0.04 eV on average (6% of the mean size, and at most 0.20 eV), and the change in the work of separation by 0.05 eV on average (5% of the mean size, and at most 0.39 eV). Harder searches on other potentials found a form over 0.05 eV lower, in the bulk or at the boundary, in none of 40 random cases, and on the faces in 1 of 40. This sort passed its lab check, of the sign of a guest's effect on cohesion in metals. Most of those measurements are loose, and the size of the change is unchecked."], "members": [{"member": "Mo", "r²SCAN": -3.34, "PBEsol": -3.39, "RPBE": -3.65}, {"member": "W", "r²SCAN": -4.26, "PBEsol": -4.15, "RPBE": -4.47}], "agreement": {"margin": 0.05, "all methods": {"on_each_member's_sign": {"agree": 2, "disagree": 0}, "on_each_pair's_order": {"agree": 1, "disagree": 0}}, "PBEsol against r²SCAN": {"on_each_member's_sign": {"agree": 2, "disagree": 0}, "on_each_pair's_order": {"agree": 1, "disagree": 0}, "mean_difference": 0.03, "mean_absolute_difference_as_percent_of_the_mean_size": 2.1, "mean_absolute_difference_in_changes_between_members_as_percent_of_their_mean_size": 17.4}, "RPBE against r²SCAN": {"on_each_member's_sign": {"agree": 2, "disagree": 0}, "on_each_pair's_order": {"agree": 1, "disagree": 0}, "mean_difference": -0.26, "mean_absolute_difference_as_percent_of_the_mean_size": 6.8, "mean_absolute_difference_in_changes_between_members_as_percent_of_their_mean_size": 10.9}}}]}